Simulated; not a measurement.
{"material": "I-42d CuInTe₂(110) on I-42d CuBSe₂(110)", "family": "junctions of semiconductors and insulators", "design": {"substrate": "CuBSe2", "film": "CuInTe2", "fit": 1}, "method": "One abrupt interface between two stoichiometric slabs in vacuum, at 0 K, with the film strained to the substrate. Indices are on the axes of each space group's standard setting. Each crystal was relaxed beforehand in r²SCAN+rVV10 in VASP. The learned potential PET-MAD ranked its faces and endings, and with D3 chose the arrangement, and but for magnetic metals and some other magnets set the film's thinning and inner displacements and each slab's far face, which DFT holds as they are. r²SCAN+rVV10 in our DFT code (PAW, 480 eV, dipole correction) relaxed up to 6 Å on each side of the interface, and the same atoms of each slab alone, for up to three pairs of endings. The values are those of the pair with the highest work of separation less the cost of its two cuts, which is the potential's less what the bare slabs gain in DFT. Band edges are those of the unstrained bulk crystals in HSE06, plus any spin–orbit shift from r²SCAN in VASP, lined up by the atoms' potentials in each slab's middle, and followed to the interface along any field there.", "check_against_measurements": {"summary": "The valence offsets were compared with published measurements on 103 pairs, whatever face was measured, and the conduction offsets on 40, many of them derived from measured gaps. They were 0.91 and 0.93 eV off (root mean square). Half of the valence offsets were within 0.38 eV, but 19 missed by over 1 eV, and the worst by 3.9 eV. Sorted afterwards, those with a face that is said to be made neutral by a partly filled plane, or with a warning of a field, did no better than predicting no change, and those with a gap of over 6 eV were about 1.2 eV off. The work and the dipole are unchecked. About a fifth of the library was added after this comparison: most of its magnets, ordered alloys and semimetals, every crystal of over 24 atoms, and those with Pr, Nd or a noble gas.", "properties": {"valence offset": {"bar": "missed, with a mean error in a change of 0.92 eV, against a bar of 0.35 and 1.76 for predicting no change", "least_change_taken_as_resolved": "0.95 eV"}, "conduction offset": {"bar": "missed, with a mean error in a change of 0.70 eV, against a bar of 0.35 and 1.42 for predicting no change", "least_change_taken_as_resolved": "0.95 eV"}}}, "known_limit": "Our DFT code often warns that a k-mesh, which is shifted off Γ, lacks the crystal's symmetry. For 107 bulk crystals with that warning, the HSE06 gaps were within 0.1 eV of VASP's. Its effect on the slabs is untested.", "warnings": ["Nothing tests how far the two crystals would react in time, or whether this interface could be grown. Other faces, endings or oxygen contents can give very different values."], "substrate": {"formula": "CuBSe2", "space_group": "I-42d", "lattice_lengths_A": [5.273, 5.273, 9.643], "face": "(110)", "cells_in_the_ending": 1, "outer_planes_before_relaxing": "CuBSe, Se at 0.3 Å, CuBSe at 2.0 Å, Se at 2.2 Å", "on_the_relaxed_bare_face": "each element's outermost atom lies at a depth of 0.0 Å for Se, 0.9 Å for Cu and 1.1 Å for B", "hse06_gap_eV": 2.34, "r2scan_rvv10_gap_without_spin_orbit_coupling_eV": 1.66, "spin_orbit_coupling_included": true, "bare_ionisation_energy_eV": 5.45, "bare_electron_affinity_eV": 3.1}, "film": {"formula": "CuInTe2", "space_group": "I-42d", "lattice_lengths_A": [6.209, 6.209, 12.407], "face": "(110)", "cells_in_the_ending": 1, "outer_planes_before_relaxing": "CuInTe, Te at 0.3 Å, CuInTe at 2.3 Å, Te at 2.5 Å", "on_the_relaxed_bare_face": "each element's outermost atom lies at a depth of 0.0 Å for Te, 0.8 Å for In and 0.8 Å for Cu", "note": "The lattice lengths are the unstrained crystal's, and the bare levels the strained film's.", "hse06_gap_eV": 0.83, "r2scan_rvv10_gap_without_spin_orbit_coupling_eV": 0.46, "spin_orbit_coupling_included": true, "bare_ionisation_energy_eV": 5.0, "bare_electron_affinity_eV": 4.16}, "fit": "2 cells of CuInTe₂(110) on 3 of CuBSe₂(110), with [1-1-1] along [1-10], in 107.9 Å² and 208 atoms; the film is strained by +4.1% and −4.9% in the plane and +1.3% along its normal", "values": {"valence_offset_eV": 0.79, "conduction_offset_eV": -0.72, "work_of_separation_J_per_m2": 0.25, "shortest_distance_across_A": 3.03, "interface_dipole_eV": 0.34, "alignment": "straddling (type I), with the lower conduction edge in CuInTe₂ and the higher valence edge in CuInTe₂"}, "standard_errors": {}, "definitions": {"valence_offset_eV": "The film's valence edge less the substrate's.", "conduction_offset_eV": "The film's conduction edge less the substrate's.", "work_of_separation_J_per_m2": "The energy to part the interface into two relaxed slabs, with the film still strained.", "shortest_distance_across_A": "The shortest distance between an atom of the substrate and one of the film.", "interface_dipole_eV": "How far joining raises the film's levels against the substrate's, from where a common vacuum level puts them."}, "search": ["the learned potential PET-MAD, with D3's dispersion, relaxed 32 placings, and has a work of separation of 0.28 J/m² for this one", "CuBSe₂ ends, before relaxing and in one cell of its face, in CuBSe, Se at 0.3 Å, CuBSe at 2.0 Å, Se at 2.2 Å", "CuInTe₂ ends, before relaxing and in one cell of its face, in CuInTe, Te at 0.3 Å, CuInTe at 2.3 Å, Te at 2.5 Å"], "other_endings": [], "bonding": "shortest distance across 3.03 Å (Cu–Se, the film's atom first); contacts within 1.17 times their covalent radii and 0.7 Å of both atoms' shortest: none", "structure": {"cell_A": [[4.562, 5.899, 0.0], [-13.723, 5.899, 0.0], [0.0, 0.0, 56.0]], "symbols": "Se Cu B Se Se Cu B Se Se Cu B Se Se Cu B Se Se Cu B Se Se Cu B Se Se Cu B Se Se Cu B Se Se Cu B Se Se Cu B Se Se Cu B Se Se Cu B Se Se Cu B Se Se Cu B Se Se Cu B Se Se Cu B Se Se Cu B Se Se Cu B Se Se Cu B Se Se Cu B Se Se Cu B Se Se Cu B Se Se Cu B Se Se Cu B Se Se Cu B Se Se Cu B Se Se Cu B Se Se Cu B Se Se Cu B Se Se Cu B Se Te Cu In Te Te Cu In Te Te Cu In Te Te Cu In Te Te Cu In Te Te Cu In Te Te Cu In Te Te Cu In Te Te Cu In Te Te Cu In Te Te Cu In Te Te Cu In Te Te Cu In Te Te Cu In Te Te Cu In Te Te Cu In Te Te Cu In Te Te Cu In Te Te Cu In Te Te Cu In Te Te Cu In Te Te Cu In Te", "substrate_atoms": 120, "positions_from_the_learned_potential_A": [[-2.4, 6.85, 6.68], [-4.2, 5.71, 7.61], [-2.07, 8.46, 7.68], [-6.31, 9.29, 7.33], [-7.85, 3.62, 8.87], [-1.66, 6.12, 8.84], [-5.27, 8.84, 9.05], [-5.45, 6.77, 9.26], [-6.16, 9.72, 10.75], [-6.83, 2.96, 10.93], [-4.59, 5.89, 10.93], [-2.6, 6.51, 11.07], [-5.64, 6.5, 12.61], [-5.35, 8.85, 12.78], [-1.53, 5.9, 12.78], [-7.71, 3.82, 12.95], [-2.38, 6.77, 14.48], [-4.58, 5.9, 14.65], [-6.86, 2.95, 14.65], [-6.41, 9.45, 14.82], [-7.92, 3.55, 16.34], [-1.53, 5.9, 16.51], [-5.35, 8.85, 16.51], [-5.43, 6.77, 16.68], [-6.2, 9.72, 18.2], [-6.86, 2.95, 18.38], [-4.58, 5.9, 18.38], [-2.59, 6.5, 18.55], [-5.66, 6.5, 20.1], [-5.34, 8.85, 20.24], [-1.56, 5.89, 20.24], [-7.7, 3.8, 20.39], [-2.4, 6.76, 21.94], [-4.73, 6.14, 22.35], [-6.8, 2.94, 22.08], [-6.38, 9.63, 22.25], [-7.84, 3.44, 23.8], [-7.29, 5.79, 23.71], [-5.17, 8.62, 23.46], [-5.46, 6.99, 24.48], [-8.49, 6.85, 6.68], [-10.3, 5.71, 7.61], [-8.16, 8.46, 7.68], [1.32, 3.39, 7.33], [-9.39, 9.52, 8.87], [-7.76, 6.12, 8.84], [-11.36, 8.84, 9.05], [-11.54, 6.77, 9.26], [1.47, 3.82, 10.75], [-8.36, 8.86, 10.93], [-10.68, 5.89, 10.93], [-8.69, 6.51, 11.07], [-11.73, 6.5, 12.61], [2.28, 2.95, 12.78], [-7.63, 5.9, 12.78], [-9.24, 9.72, 12.95], [-8.48, 6.77, 14.48], [-10.68, 5.9, 14.65], [-8.39, 8.85, 14.65], [1.22, 3.55, 14.82], [-9.45, 9.45, 16.34], [-7.63, 5.9, 16.51], [2.28, 2.95, 16.51], [-11.52, 6.77, 16.68], [1.43, 3.82, 18.2], [-8.39, 8.85, 18.38], [-10.68, 5.9, 18.38], [-8.69, 6.5, 18.55], [-11.75, 6.5, 20.09], [2.28, 2.96, 20.24], [-7.64, 5.87, 20.23], [-9.23, 9.71, 20.37], [-8.47, 6.77, 21.9], [-10.83, 6.29, 22.38], [-8.32, 8.84, 22.03], [1.26, 3.68, 22.26], [-9.37, 9.23, 23.73], [-8.9, 11.59, 23.69], [-11.24, 8.44, 23.38], [-11.67, 6.94, 24.52], [-0.87, 0.95, 6.68], [1.89, 5.71, 7.61], [-0.53, 2.56, 7.68], [-4.77, 3.39, 7.33], [-1.76, 3.62, 8.87], [-0.13, 0.22, 8.84], [-3.74, 2.94, 9.05], [0.65, 6.77, 9.26], [-4.63, 3.82, 10.75], [-0.73, 2.96, 10.93], [1.51, 5.89, 10.93], [-1.06, 0.61, 11.07], [0.46, 6.5, 12.61], [-3.81, 2.95, 12.78], [-0.0, 0.0, 12.78], [-1.61, 3.82, 12.95], [-0.85, 0.87, 14.48], [1.51, 5.9, 14.65], [-0.77, 2.95, 14.65], [-4.87, 3.55, 14.82], [-1.83, 3.55, 16.34], [-0.0, 0.0, 16.51], [-3.81, 2.95, 16.51], [0.67, 6.77, 16.68], [-4.66, 3.82, 18.2], [-0.77, 2.95, 18.38], [1.51, 5.9, 18.38], [-1.06, 0.6, 18.55], [0.44, 6.5, 20.1], [-3.8, 2.95, 20.23], [4.55, 5.88, 20.23], [-1.6, 3.81, 20.39], [-0.85, 0.86, 21.91], [1.38, 6.25, 22.39], [-0.69, 2.93, 22.06], [-4.84, 3.64, 22.27], [-1.76, 3.32, 23.77], [-1.29, 5.66, 23.69], [-3.58, 2.53, 23.37], [0.5, 6.92, 24.51], [-5.12, 4.61, 49.22], [-7.34, 5.68, 48.45], [-11.74, 5.61, 48.44], [-9.39, 4.5, 49.32], [-7.19, 7.71, 46.95], [-5.1, 9.32, 47.01], [-9.68, 9.07, 46.82], [-2.99, 7.72, 46.66], [-9.76, 4.73, 44.77], [-11.91, 6.17, 44.62], [-7.33, 6.18, 44.61], [-4.91, 4.72, 44.47], [-2.63, 7.67, 42.54], [-9.63, 9.11, 42.39], [-5.07, 9.11, 42.39], [-7.5, 7.66, 42.24], [-5.21, 4.71, 40.31], [-7.34, 6.16, 40.16], [-11.92, 6.16, 40.17], [-9.48, 4.72, 40.02], [-7.2, 7.67, 38.09], [-5.06, 9.11, 37.95], [-9.64, 9.11, 37.94], [-2.92, 7.66, 37.8], [-9.78, 4.71, 35.87], [-11.91, 6.16, 35.72], [-7.35, 6.16, 35.72], [-4.91, 4.72, 35.57], [-2.63, 7.67, 33.65], [-9.63, 9.11, 33.5], [-5.07, 9.11, 33.5], [-7.5, 7.66, 33.35], [-5.26, 4.74, 31.45], [-7.38, 6.21, 31.2], [-11.9, 6.19, 31.26], [-9.49, 4.7, 31.1], [-7.2, 7.64, 29.05], [-5.11, 9.19, 28.94], [-9.6, 9.15, 29.02], [-2.99, 7.66, 28.93], [-9.8, 4.48, 26.71], [-2.79, 5.66, 27.4], [-7.37, 5.81, 26.85], [-4.89, 4.42, 26.69], [-9.7, 10.51, 49.22], [1.8, 5.68, 48.45], [-2.59, 5.61, 48.44], [-0.25, 4.5, 49.32], [-2.61, 1.81, 46.95], [-0.52, 3.42, 47.01], [-5.1, 3.17, 46.82], [-12.13, 7.72, 46.66], [-0.61, 4.73, 44.77], [-2.77, 6.17, 44.62], [1.82, 6.18, 44.61], [-9.49, 10.62, 44.47], [-11.77, 7.67, 42.54], [-5.05, 3.21, 42.39], [-0.49, 3.21, 42.39], [-2.92, 1.76, 42.24], [-9.79, 10.61, 40.31], [1.8, 6.16, 40.16], [-2.78, 6.16, 40.17], [-0.34, 4.72, 40.02], [-2.62, 1.77, 38.09], [-0.48, 3.21, 37.95], [-5.06, 3.21, 37.94], [-12.07, 7.66, 37.8], [-0.63, 4.71, 35.87], [-2.77, 6.16, 35.72], [1.8, 6.16, 35.72], [-9.49, 10.62, 35.57], [-11.77, 7.67, 33.65], [-5.05, 3.21, 33.5], [-0.49, 3.21, 33.5], [-2.92, 1.76, 33.35], [-9.74, 10.61, 31.43], [1.83, 6.12, 31.31], [-2.82, 6.15, 31.29], [-0.35, 4.75, 31.18], [-2.63, 1.8, 29.29], [-0.51, 3.26, 29.11], [-5.09, 3.14, 29.14], [-12.05, 7.75, 28.93], [-0.65, 4.45, 26.88], [-11.79, 5.94, 27.2], [1.59, 6.01, 27.09], [-9.57, 10.79, 26.76]], "relaxed_positions_A": [[-2.4, 6.85, 6.68], [-4.2, 5.71, 7.61], [-2.07, 8.46, 7.68], [-6.31, 9.29, 7.33], [-7.85, 3.62, 8.87], [-1.66, 6.12, 8.84], [-5.27, 8.84, 9.05], [-5.45, 6.77, 9.26], [-6.16, 9.72, 10.75], [-6.83, 2.96, 10.93], [-4.59, 5.89, 10.93], [-2.6, 6.51, 11.07], [-5.64, 6.5, 12.61], [-5.35, 8.85, 12.78], [-1.53, 5.9, 12.78], [-7.71, 3.82, 12.95], [-2.38, 6.77, 14.48], [-4.58, 5.9, 14.65], [-6.86, 2.95, 14.65], [-6.41, 9.45, 14.82], [-7.92, 3.55, 16.34], [-1.53, 5.9, 16.51], [-5.35, 8.85, 16.51], [-5.43, 6.77, 16.68], [-6.2, 9.72, 18.2], [-6.86, 2.95, 18.38], [-4.58, 5.9, 18.38], [-2.59, 6.5, 18.55], [-5.65, 6.49, 20.1], [-5.34, 8.85, 20.24], [-1.55, 5.88, 20.24], [-7.7, 3.8, 20.39], [-2.4, 6.76, 21.93], [-4.7, 6.11, 22.33], [-6.81, 2.95, 22.08], [-6.38, 9.63, 22.25], [-7.83, 3.43, 23.81], [-7.3, 5.77, 23.69], [-5.16, 8.59, 23.44], [-5.45, 6.96, 24.44], [-8.49, 6.85, 6.68], [-10.3, 5.71, 7.61], [-8.16, 8.46, 7.68], [1.32, 3.39, 7.33], [-9.39, 9.52, 8.87], [-7.76, 6.12, 8.84], [-11.36, 8.84, 9.05], [-11.54, 6.77, 9.26], [1.47, 3.82, 10.75], [-8.36, 8.86, 10.93], [-10.68, 5.89, 10.93], [-8.69, 6.51, 11.07], [-11.73, 6.5, 12.61], [2.28, 2.95, 12.78], [-7.63, 5.9, 12.78], [-9.24, 9.72, 12.95], [-8.48, 6.77, 14.48], [-10.68, 5.9, 14.65], [-8.39, 8.85, 14.65], [1.22, 3.55, 14.82], [-9.45, 9.45, 16.34], [-7.63, 5.9, 16.51], [2.28, 2.95, 16.51], [-11.52, 6.77, 16.68], [1.43, 3.82, 18.2], [-8.39, 8.85, 18.38], [-10.68, 5.9, 18.38], [-8.69, 6.5, 18.55], [-11.74, 6.5, 20.09], [2.28, 2.96, 20.24], [-7.64, 5.87, 20.23], [-9.24, 9.71, 20.37], [-8.47, 6.78, 21.89], [-10.82, 6.27, 22.39], [-8.33, 8.85, 22.04], [1.25, 3.67, 22.26], [-9.37, 9.24, 23.75], [-8.92, 11.6, 23.71], [-11.23, 8.42, 23.37], [-11.65, 6.93, 24.52], [-0.87, 0.95, 6.68], [1.89, 5.71, 7.61], [-0.53, 2.56, 7.68], [-4.77, 3.39, 7.33], [-1.76, 3.62, 8.87], [-0.13, 0.22, 8.84], [-3.74, 2.94, 9.05], [0.65, 6.77, 9.26], [-4.63, 3.82, 10.75], [-0.73, 2.96, 10.93], [1.51, 5.89, 10.93], [-1.06, 0.61, 11.07], [0.46, 6.5, 12.61], [-3.81, 2.95, 12.78], [0.0, 0.0, 12.78], [-1.61, 3.82, 12.95], [-0.85, 0.87, 14.48], [1.51, 5.9, 14.65], [-0.77, 2.95, 14.65], [-4.87, 3.55, 14.82], [-1.83, 3.55, 16.34], [0.0, 0.0, 16.51], [-3.81, 2.95, 16.51], [0.67, 6.77, 16.68], [-4.66, 3.82, 18.2], [-0.77, 2.95, 18.38], [1.51, 5.9, 18.38], [-1.06, 0.6, 18.55], [0.45, 6.49, 20.1], [-3.8, 2.95, 20.23], [4.55, 5.88, 20.23], [-1.61, 3.81, 20.39], [-0.85, 0.86, 21.91], [1.39, 6.22, 22.37], [-0.7, 2.94, 22.07], [-4.85, 3.63, 22.26], [-1.78, 3.32, 23.78], [-1.33, 5.67, 23.73], [-3.59, 2.5, 23.34], [0.52, 6.88, 24.48], [-5.12, 4.61, 49.27], [-7.34, 5.68, 48.5], [-11.73, 5.62, 48.49], [-9.39, 4.51, 49.37], [-7.19, 7.72, 47.01], [-5.1, 9.33, 47.06], [-9.68, 9.07, 46.87], [-2.99, 7.72, 46.71], [-9.76, 4.74, 44.82], [-11.91, 6.17, 44.67], [-7.33, 6.18, 44.66], [-4.91, 4.72, 44.52], [-2.63, 7.67, 42.59], [-9.63, 9.12, 42.44], [-5.07, 9.11, 42.44], [-7.5, 7.66, 42.3], [-5.2, 4.72, 40.37], [-7.34, 6.16, 40.22], [-11.92, 6.16, 40.22], [-9.48, 4.72, 40.07], [-7.2, 7.67, 38.14], [-5.06, 9.12, 38.0], [-9.64, 9.11, 37.99], [-2.92, 7.66, 37.85], [-9.78, 4.72, 35.92], [-11.91, 6.16, 35.77], [-7.35, 6.16, 35.78], [-4.91, 4.72, 35.63], [-2.63, 7.67, 33.7], [-9.63, 9.12, 33.55], [-5.07, 9.11, 33.55], [-7.5, 7.66, 33.4], [-5.25, 4.73, 31.49], [-7.39, 6.18, 31.29], [-11.89, 6.18, 31.32], [-9.5, 4.69, 31.13], [-7.18, 7.64, 29.16], [-5.09, 9.16, 28.97], [-9.59, 9.14, 29.09], [-2.97, 7.63, 28.97], [-9.83, 4.46, 26.73], [-2.77, 5.64, 27.43], [-7.4, 5.72, 27.08], [-4.9, 4.42, 26.73], [-9.7, 10.51, 49.27], [1.8, 5.68, 48.5], [-2.59, 5.62, 48.49], [-0.25, 4.51, 49.37], [-2.61, 1.82, 47.01], [-0.52, 3.43, 47.06], [-5.1, 3.17, 46.87], [-12.13, 7.72, 46.71], [-0.61, 4.74, 44.82], [-2.77, 6.17, 44.67], [1.82, 6.18, 44.66], [-9.49, 10.62, 44.52], [-11.77, 7.67, 42.59], [-5.05, 3.22, 42.44], [-0.49, 3.21, 42.44], [-2.92, 1.76, 42.3], [-9.79, 10.62, 40.37], [1.8, 6.16, 40.22], [-2.78, 6.16, 40.22], [-0.34, 4.72, 40.07], [-2.62, 1.78, 38.14], [-0.48, 3.22, 38.0], [-5.06, 3.21, 37.99], [-12.07, 7.66, 37.85], [-0.63, 4.72, 35.92], [-2.77, 6.16, 35.77], [1.8, 6.16, 35.78], [-9.49, 10.62, 35.63], [-11.77, 7.67, 33.7], [-5.05, 3.22, 33.55], [-0.49, 3.21, 33.55], [-2.92, 1.76, 33.4], [-9.74, 10.61, 31.48], [1.84, 6.13, 31.36], [-2.81, 6.15, 31.35], [-0.35, 4.75, 31.21], [-2.6, 1.81, 29.35], [-0.49, 3.29, 29.14], [-5.09, 3.13, 29.19], [-12.05, 7.75, 29.01], [-0.64, 4.44, 26.89], [-11.79, 5.89, 27.35], [1.62, 5.96, 27.22], [-9.54, 10.77, 26.81]], "largest_force_eV_per_A": 0.03}, "run_times": ["structure search with the learned potential PET-MAD and D3 (208 atoms): 529 s on 16 vCPUs (AMD EPYC).", "r²SCAN+rVV10 potentials and edges of a bulk crystal in our DFT code, 2 runs (8 atoms): 7 to 9 s each on 16 vCPUs (AMD EPYC).", "HSE06 band edges of a bulk crystal in our DFT code, 2 runs (8 atoms): 14 to 15 s each on 16 vCPUs (AMD EPYC).", "r²SCAN+rVV10 relaxation of a slab in our DFT code, 3 runs (88 to 208 atoms): 233 to 3,433 s each on 16 vCPUs (AMD EPYC, Intel Xeon).", "r²SCAN+rVV10 single point of a slab in our DFT code, 3 runs (88 to 208 atoms): 165 to 645 s each on 16 vCPUs (AMD EPYC, Intel Xeon)."]}